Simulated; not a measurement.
{"material": "Fm-3m GeTe(110) on F-43m BAs(110)", "family": "junctions of semiconductors and insulators", "design": {"substrate": "BAs", "film": "GeTe Fm-3m", "fit": 1}, "method": "One abrupt interface between two stoichiometric slabs in vacuum, at 0 K, with the film strained to the substrate. Indices are on the axes of each space group's standard setting. Each crystal was relaxed beforehand in r²SCAN+rVV10 in VASP. The learned potential PET-MAD ranked its faces and endings, and with D3 chose the arrangement, and but for magnetic metals and some other magnets set the film's thinning and inner displacements and each slab's far face, which DFT holds as they are. r²SCAN+rVV10 in our DFT code (PAW, 480 eV, dipole correction) relaxed up to 6 Å on each side of the interface, and the same atoms of each slab alone, for up to three pairs of endings. The values are those of the pair with the highest work of separation less the cost of its two cuts, which is the potential's less what the bare slabs gain in DFT. Band edges are those of the unstrained bulk crystals in HSE06, plus any spin–orbit shift from r²SCAN in VASP, lined up by the atoms' potentials in each slab's middle, and followed to the interface along any field there.", "check_against_measurements": {"summary": "The valence offsets were compared with published measurements on 103 pairs, whatever face was measured, and the conduction offsets on 40, many of them derived from measured gaps. They were 0.91 and 0.93 eV off (root mean square). Half of the valence offsets were within 0.38 eV, but 19 missed by over 1 eV, and the worst by 3.9 eV. Sorted afterwards, those with a face that is said to be made neutral by a partly filled plane, or with a warning of a field, did no better than predicting no change, and those with a gap of over 6 eV were about 1.2 eV off. The work and the dipole are unchecked. About a fifth of the library was added after this comparison: most of its magnets, ordered alloys and semimetals, every crystal of over 24 atoms, and those with Pr, Nd or a noble gas.", "properties": {"valence offset": {"bar": "missed, with a mean error in a change of 0.92 eV, against a bar of 0.35 and 1.76 for predicting no change", "least_change_taken_as_resolved": "0.95 eV"}, "conduction offset": {"bar": "missed, with a mean error in a change of 0.70 eV, against a bar of 0.35 and 1.42 for predicting no change", "least_change_taken_as_resolved": "0.95 eV"}}}, "known_limit": "Our DFT code often warns that a k-mesh, which is shifted off Γ, lacks the crystal's symmetry. For 107 bulk crystals with that warning, the HSE06 gaps were within 0.1 eV of VASP's. Its effect on the slabs is untested.", "warnings": ["Spin–orbit coupling may close or invert GeTe's gap, which these edges don't allow for, so they may be out by a few tenths of an eV.", "Nothing tests how far the two crystals would react in time, or whether this interface could be grown. Other faces, endings or oxygen contents can give very different values."], "caution": "Some of these results are doubtful; see the notes after them.", "substrate": {"formula": "BAs", "space_group": "F-43m", "lattice_lengths_A": [4.78, 4.78, 4.78], "face": "(110)", "cells_in_the_ending": 1, "outer_planes_before_relaxing": "BAs, BAs at 1.7 Å", "on_the_relaxed_bare_face": "each element's outermost atom lies at a depth of 0.0 Å for As and 0.5 Å for B", "hse06_gap_eV": 1.75, "r2scan_rvv10_gap_without_spin_orbit_coupling_eV": 1.34, "spin_orbit_coupling_included": true, "bare_ionisation_energy_eV": 5.45, "bare_electron_affinity_eV": 3.69}, "film": {"formula": "GeTe", "space_group": "Fm-3m", "lattice_lengths_A": [5.945, 5.945, 5.945], "face": "(110)", "cells_in_the_ending": 1, "outer_planes_before_relaxing": "GeTe, GeTe at 2.1 Å", "on_the_relaxed_bare_face": "each element's outermost atom lies at a depth of 0.0 Å for Te and 0.3 Å for Ge", "note": "The lattice lengths are the unstrained crystal's, and the bare levels the strained film's.", "hse06_gap_eV": 0.28, "r2scan_rvv10_gap_without_spin_orbit_coupling_eV": 0.12, "spin_orbit_coupling_included": true, "bare_ionisation_energy_eV": 4.54, "bare_electron_affinity_eV": 4.26}, "fit": "2 cells of GeTe(110) on 3 of BAs(110), with [001] along [1-1-2], in 48.5 Å² and 128 atoms; the film is strained by −1.5% and −1.5% in the plane and +0.9% along its normal", "values": {"valence_offset_eV": 0.22, "conduction_offset_eV": -1.26, "work_of_separation_J_per_m2": 1.23, "shortest_distance_across_A": 2.14, "interface_dipole_eV": -0.69, "alignment": "straddling (type I), with the lower conduction edge in GeTe and the higher valence edge in GeTe"}, "standard_errors": {}, "definitions": {"valence_offset_eV": "The film's valence edge less the substrate's.", "conduction_offset_eV": "The film's conduction edge less the substrate's.", "work_of_separation_J_per_m2": "The energy to part the interface into two relaxed slabs, with the film still strained.", "shortest_distance_across_A": "The shortest distance between an atom of the substrate and one of the film.", "interface_dipole_eV": "How far joining raises the film's levels against the substrate's, from where a common vacuum level puts them."}, "search": ["the learned potential PET-MAD, with D3's dispersion, relaxed 32 placings, and has a work of separation of 1.28 J/m² for this one", "BAs ends, before relaxing and in one cell of its face, in BAs, BAs at 1.7 Å", "GeTe ends, before relaxing and in one cell of its face, in GeTe, GeTe at 2.1 Å"], "other_endings": [], "bonding": "shortest distance across 2.14 Å (Ge–B, the film's atom first); contacts within 1.17 times their covalent radii and 0.7 Å of both atoms' shortest: Ge–B 2.1 per nm² at 2.14 Å, Te–B 4.1 per nm² at 2.27–2.30 Å, Ge–As 6.2 per nm² at 2.52–2.67 Å", "structure": {"cell_A": [[3.38, 4.78, 0.0], [-6.761, 4.78, 0.0], [0.0, 0.0, 60.48]], "symbols": "B As B As B As B As B As B As B As B As B As B As B As B As B As B As B As B As B As B As B As B As B As B As B As B As B As B As B As B As B As B As B As B As B As B As B As B As B As B As B As B As B As B As Ge Te Ge Te Ge Te Ge Te Ge Te Ge Te Ge Te Ge Te Ge Te Ge Te Ge Te Ge Te Ge Te Ge Te Ge Te Ge Te Ge Te Ge Te Ge Te Ge Te Ge Te Ge Te", "substrate_atoms": 84, "positions_from_the_learned_potential_A": [[-1.69, 6.9, 7.67], [-3.38, 5.9, 7.15], [-3.38, 9.56, 8.97], [-5.07, 3.61, 8.99], [-1.69, 7.16, 10.69], [-3.38, 5.97, 10.67], [-3.38, 4.78, 12.37], [-1.69, 8.37, 12.37], [-1.69, 7.17, 14.06], [-3.38, 5.98, 14.06], [-3.38, 4.78, 15.75], [-5.07, 3.59, 15.75], [-1.69, 7.17, 17.44], [-3.38, 5.98, 17.44], [-3.38, 9.56, 19.13], [-5.07, 3.59, 19.13], [-1.69, 7.17, 20.82], [-3.38, 5.98, 20.82], [-3.38, 4.78, 22.51], [-5.07, 3.59, 22.51], [-1.69, 7.17, 24.2], [-3.38, 5.98, 24.2], [-3.38, 4.76, 25.85], [-1.69, 8.36, 25.89], [-1.68, 7.14, 27.57], [-3.39, 5.97, 27.51], [-3.5, 4.84, 29.21], [-1.7, 8.29, 29.28], [-5.07, 6.9, 7.67], [-0.0, 1.12, 7.15], [-0.0, 4.78, 8.97], [1.69, 3.61, 8.99], [-5.07, 7.16, 10.69], [0.0, 1.19, 10.67], [0.0, 0.0, 12.37], [1.69, 3.59, 12.37], [1.69, 2.39, 14.06], [0.0, 1.2, 14.06], [0.0, 0.0, 15.75], [1.69, 3.59, 15.75], [-5.07, 7.17, 17.44], [0.0, 1.2, 17.44], [-0.0, 4.78, 19.13], [1.69, 3.59, 19.13], [1.69, 2.39, 20.82], [0.0, 1.2, 20.82], [0.0, 0.0, 22.51], [1.69, 3.59, 22.51], [-5.07, 7.17, 24.2], [-0.0, 1.2, 24.2], [-0.0, 0.01, 25.89], [1.69, 3.6, 25.86], [-5.06, 7.18, 27.5], [-0.0, 1.23, 27.58], [-3.34, 9.51, 29.18], [1.78, 3.51, 29.22], [-1.69, 2.12, 7.67], [-0.0, 5.9, 7.15], [-3.38, 4.78, 8.97], [-1.69, 3.61, 8.99], [-1.69, 2.38, 10.69], [0.0, 5.97, 10.67], [0.0, 4.78, 12.37], [-1.69, 3.59, 12.37], [-1.69, 2.39, 14.06], [0.0, 5.98, 14.06], [0.0, 4.78, 15.75], [-1.69, 3.59, 15.75], [-1.69, 2.39, 17.44], [0.0, 5.98, 17.44], [-3.38, 4.78, 19.13], [-1.69, 3.59, 19.13], [-1.69, 2.39, 20.82], [0.0, 5.98, 20.82], [0.0, 4.78, 22.51], [-1.69, 3.59, 22.51], [-1.69, 2.39, 24.2], [-0.0, 5.98, 24.2], [0.0, 4.78, 25.9], [-1.69, 3.58, 25.89], [-1.72, 2.4, 27.6], [0.02, 5.95, 27.61], [-0.0, 4.7, 29.3], [-1.77, 3.64, 29.28], [-4.22, 6.72, 53.02], [-2.66, 8.92, 53.33], [-0.89, 0.66, 51.42], [0.73, 2.97, 51.16], [-4.21, 6.74, 48.89], [-2.64, 8.96, 48.99], [2.46, 5.41, 46.93], [0.77, 3.02, 46.93], [-4.3, 6.61, 44.81], [-2.61, 9.0, 44.81], [2.46, 5.41, 42.69], [0.77, 3.02, 42.69], [-4.3, 6.61, 40.57], [-2.61, 9.0, 40.57], [2.46, 5.41, 38.44], [0.77, 3.02, 38.44], [-4.27, 6.47, 36.03], [-2.62, 9.02, 36.39], [2.38, 5.28, 34.54], [0.87, 3.05, 34.22], [-3.97, 6.38, 30.64], [0.26, 0.82, 31.28], [-0.84, 4.33, 53.02], [0.72, 6.53, 53.33], [-4.27, 3.05, 51.42], [-2.65, 5.36, 51.16], [-0.83, 4.35, 48.89], [0.74, 6.57, 48.99], [-0.92, 7.8, 46.93], [-2.61, 5.41, 46.93], [-0.92, 4.22, 44.81], [0.77, 6.61, 44.81], [-0.92, 7.8, 42.69], [-2.61, 5.41, 42.69], [-0.92, 4.22, 40.57], [0.77, 6.61, 40.57], [-0.92, 7.8, 38.44], [-2.61, 5.41, 38.44], [-1.01, 4.23, 35.98], [-2.59, 1.84, 36.38], [-2.15, 7.28, 32.2], [-2.86, 5.17, 34.08], [-1.64, 2.76, 31.65], [-0.07, 5.57, 31.41]], "relaxed_positions_A": [[-1.69, 6.9, 7.67], [-3.38, 5.9, 7.15], [-3.38, 9.56, 8.97], [-5.07, 3.61, 8.99], [-1.69, 7.16, 10.69], [-3.38, 5.97, 10.67], [-3.38, 4.78, 12.37], [-1.69, 8.37, 12.37], [-1.69, 7.17, 14.06], [-3.38, 5.98, 14.06], [-3.38, 4.78, 15.75], [-5.07, 3.59, 15.75], [-1.69, 7.17, 17.44], [-3.38, 5.98, 17.44], [-3.38, 9.56, 19.13], [-5.07, 3.59, 19.13], [-1.69, 7.17, 20.82], [-3.38, 5.98, 20.82], [-3.38, 4.78, 22.51], [-5.07, 3.59, 22.51], [-1.69, 7.17, 24.2], [-3.38, 5.98, 24.2], [-3.38, 4.76, 25.86], [-1.69, 8.35, 25.9], [-1.69, 7.12, 27.58], [-3.4, 5.96, 27.51], [-3.49, 4.86, 29.24], [-1.7, 8.33, 29.27], [-5.07, 6.9, 7.67], [-0.0, 1.12, 7.15], [-0.0, 4.78, 8.97], [1.69, 3.61, 8.99], [-5.07, 7.16, 10.69], [0.0, 1.19, 10.67], [0.0, 0.0, 12.37], [1.69, 3.59, 12.37], [1.69, 2.39, 14.06], [0.0, 1.2, 14.06], [0.0, 0.0, 15.75], [1.69, 3.59, 15.75], [-5.07, 7.17, 17.44], [0.0, 1.2, 17.44], [0.0, 4.78, 19.13], [1.69, 3.59, 19.13], [1.69, 2.39, 20.82], [0.0, 1.2, 20.82], [0.0, 0.0, 22.51], [1.69, 3.59, 22.51], [-5.07, 7.17, 24.2], [0.0, 1.2, 24.2], [-0.0, 0.01, 25.9], [1.69, 3.6, 25.86], [-5.06, 7.18, 27.5], [-0.0, 1.23, 27.59], [-3.35, 9.53, 29.21], [1.78, 3.5, 29.22], [-1.69, 2.12, 7.67], [-0.0, 5.9, 7.15], [-3.38, 4.78, 8.97], [-1.69, 3.61, 8.99], [-1.69, 2.38, 10.69], [0.0, 5.97, 10.67], [0.0, 4.78, 12.37], [-1.69, 3.59, 12.37], [-1.69, 2.39, 14.06], [0.0, 5.98, 14.06], [0.0, 4.78, 15.75], [-1.69, 3.59, 15.75], [-1.69, 2.39, 17.44], [0.0, 5.98, 17.44], [-3.38, 4.78, 19.13], [-1.69, 3.59, 19.13], [-1.69, 2.39, 20.82], [0.0, 5.98, 20.82], [0.0, 4.78, 22.51], [-1.69, 3.59, 22.51], [-1.69, 2.39, 24.2], [0.0, 5.98, 24.2], [0.0, 4.78, 25.9], [-1.69, 3.58, 25.9], [-1.71, 2.4, 27.61], [0.02, 5.95, 27.62], [0.02, 4.69, 29.29], [-1.76, 3.65, 29.3], [-4.23, 6.72, 53.09], [-2.67, 8.93, 53.4], [-0.91, 0.67, 51.49], [0.72, 2.97, 51.23], [-4.23, 6.74, 48.96], [-2.65, 8.96, 49.05], [2.45, 5.41, 47.0], [0.76, 3.02, 47.0], [-4.31, 6.61, 44.87], [-2.62, 9.0, 44.87], [2.45, 5.41, 42.75], [0.76, 3.02, 42.75], [-4.31, 6.61, 40.63], [-2.62, 9.0, 40.63], [2.45, 5.41, 38.51], [0.76, 3.02, 38.51], [-4.27, 6.45, 36.05], [-2.64, 8.99, 36.43], [2.39, 5.33, 34.62], [0.85, 3.08, 34.27], [-3.98, 6.38, 30.66], [0.25, 0.87, 31.32], [-0.85, 4.33, 53.09], [0.71, 6.54, 53.4], [-4.29, 3.06, 51.49], [-2.66, 5.36, 51.23], [-0.85, 4.35, 48.96], [0.73, 6.57, 49.05], [-0.93, 7.8, 47.0], [-2.62, 5.41, 47.0], [-0.93, 4.22, 44.87], [0.76, 6.61, 44.87], [-0.93, 7.8, 42.75], [-2.62, 5.41, 42.75], [-0.93, 4.22, 40.63], [0.76, 6.61, 40.63], [-0.93, 7.8, 38.51], [-2.62, 5.41, 38.51], [-1.08, 4.22, 36.02], [-2.63, 1.83, 36.42], [-2.0, 7.51, 31.8], [-2.78, 5.24, 34.17], [-1.66, 2.85, 31.69], [-0.05, 5.57, 31.39]], "largest_force_eV_per_A": 0.056}, "notes_on_the_results": {"warnings": ["The joined cell has next to no gap in r²SCAN, so the offsets depend on how the states there are filled.", "The joined cell has rearranged, moving an atom of Ge in GeTe by 2.7 Å, and another search could end elsewhere.", "The crystals have begun to react or mix, and the values include that. These atoms have lost at least half of their shortest bonds to their own crystal, and are bonded to the other: 1 Ge of GeTe (from Te to B) and 1 Ge of GeTe (from Te to As)."]}, "run_times": ["structure search with the learned potential PET-MAD and D3 (128 atoms): 219 s on 16 vCPUs (Intel Xeon).", "r²SCAN+rVV10 potentials and edges of a bulk crystal in our DFT code, 2 runs (2 atoms): 3 to 4 s each on 16 vCPUs (AMD EPYC).", "HSE06 band edges of a bulk crystal in our DFT code, 2 runs (2 atoms): 5 to 8 s each on 16 vCPUs (AMD EPYC, Intel Xeon).", "r²SCAN+rVV10 relaxation of a slab in our DFT code, 3 runs (44 to 128 atoms): 65 to 394 s each on 16 vCPUs (AMD EPYC).", "r²SCAN+rVV10 single point of a slab in our DFT code, 3 runs (44 to 128 atoms): 58 to 279 s each on 16 vCPUs (AMD EPYC)."]}